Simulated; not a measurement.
{"film": "amorphous InGaZnO₄ (cooled at 3 K/ps)", "defect": "one added Cl", "series": "Added Cl atoms in amorphous InGaZnO₄ (cooled at 3 K/ps), from site to site", "method": "Plane-wave PAW DFT in our DFT code, at the one k-point (¼, ¼, ¼) and at the film's own fixed lattice. r²SCAN found the structures, with the middle of a smooth cutoff at 330 eV in the searches and then at 540 eV. HSE06, DD-PBE0 and HISS are single points at those structures, at 510 eV. DD-PBE0 has 1/ε∞ = 0.275 of exact exchange, by the film's calculated ε∞, and HISS is a double range-separated hybrid. An even number of electrons was relaxed without spin, and then tested for a lower magnetic state in r²SCAN, but not in the hybrids. \"HSE06, relaxed\" is no single point, but has each structure converged again in HSE06. At each charge DFT relaxed starting structures about the site. Where a first round of those gave a form of the wanted sort, with an even number of electrons, a learned potential proposed more. The lowest form of that sort was taken, which needn't be the lowest in the cell. Where hops were searched, it then settled, step by step, into any lower minimum that it reaches with its charge kept, either over less than 0.2 eV or, if that minimum is no hop away, by a way no higher than its lowest hop. The film wasn't annealed about it. Only the ion Cl⁻ was searched, between the film's atoms or in the place of an O that it pushes out. The first starts lay within about 3.5 Å of the chosen O, and were followed wherever they relaxed to. A hop moves the defect by over 1.5 Å, or changes which anions are bonded to each other. It keeps its charge all the way, and in r²SCAN has a barrier back of at least 0.15 eV. Ways on which the charge leaves for a band weren't aimed at, and don't count. A move of under 2.5 Å counts only if the ion both loses a metal and gains one. Changing places with an O was hardly searched. A hop may only cross the void that it's in, and leaving that can take several times as much, so the lowest doesn't show how mobile it is. A hop's barrier is r²SCAN's highest saddle over the start, with no zero-point energy or correction for images. Where it has several, those within 0.1 eV of that one were tested too, and some lower ones, as where its prefactor is large. Its rate adds the waiting time over any of them that lengthens the wait by a quarter or more in some method. An untested one may still be the slowest. A rate is along that one way, and counts no time in any minimum but the start. A hop's end may fall further. A single hop may be undone, so these aren't the activation energies of diffusion. Climbing-image nudged elastic bands (NEBs) ran towards the likeliest neighbouring minima. A saddle was sought at each hump, and any that converged was relaxed down both sides, until saddles, or NEBs with no hump, joined the two ends, or a few rounds had run. The lowest hops found are given, with each sort of end in turn. Rates are from harmonic transition-state theory with quantum modes and no thermal expansion, times Skodje and Truhlar's tunnelling factor for a parabolic barrier. A prefactor is one saddle's rate divided by exp(−barrier/kT), so it includes the zero-point energy, which the barrier leaves out. Every method's rate has r²SCAN's prefactor, in which any other mode within 15 cm⁻¹ of zero counts as 15. The modes are the whole cell's, at the lower cutoff. Structures and charges are r²SCAN's. A way that was still unjoined after a few rounds of NEBs was dropped, unless those put it under every joined hop, in which case more were run. In, Ga and Zn count as bonded to O, F or N within 2.65, 2.35 and 2.5 Å, and to Cl within 0.35 more. Two anions are bonded within 2.1 Å, or 2.3 with Cl. A metal's count of O leaves out an added O₂. Its bond to O is broken or made if it passes that length by 0.15 Å on both sides.", "film's_making": "The film is modelled by 8 cubic, periodic and stoichiometric cells of 168 atoms, with no surface and no hydrogen of their own. A learned potential cooled each from a melt, at 3 K/ps from 1,900 to 700 K, at no pressure. r²SCAN relaxed the cells to zero pressure, though a cube keeps a shear stress of about 1 GPa, and aged them: it put a vacancy (neutral, and +2) or a proton at each O, or a hydride beside each metal atom, relaxed, undid that and relaxed again, and kept any form that was over 0.04 eV lower with no O–O or metal–metal bond. A wider search can still find lower ones. A sputtered or ALD film isn't made so, and its structure may differ.", "known_errors": "At 14 sites of seven such defects in two compositions, r²SCAN's search was repeated with about twice the starts and paths. Two, of F and Cl in an O's place, found lower starts and hadn't ended. Of the others' 14 lowest barriers, eight stayed within 0.05 eV, and six fell, by 3 to 23%, so a lower hop is often missed. Converged again in cells four times as large, in r²SCAN at the lower cutoff, 13 barriers moved by 0.06 eV (root mean square; 4% of their mean), and one of them by about 20%. Another, which moves 26 atoms, didn't converge there. At the same structures, 94 r²SCAN barriers, none of them O₂'s, differed in VASP by 0.05 eV (root mean square; 4% of their mean), and the oxide ion's by 9%. Against the RPA at the same structures, 131 barriers of F, Cl, N₂ and the oxide ion differed by 8% in r²SCAN, 4% in HSE06, 5% in DD-PBE0 and 14% in HISS (root mean squares, over their mean of 1.3 eV). These defects' prefactors weren't tested, and nor was the harmonic approximation.", "lab_check": "We know of no measured barrier or rate that is surely this defect's, so these values are unchecked.", "cell": {"atoms": "In24 Ga24 Zn24 O96", "side_Å": 12.86, "film's_density_g/cm³": 5.88}, "site": "cell 1, site 100, an O that was chosen at random, apart from its cell's others", "charges": [{"charge": "−1", "start": {"it_is": "a chloride ion", "its_anions": [{"atom": "Cl", "its_metals_(and_how_many_O_each_has)": "Zn at 2.33 Å (3 O), Ga at 2.34 Å (4 O)", "Bader_charge_e": -0.64}]}, "search": "21 relaxations at neighbouring places, 16 NEBs and 17 saddles, some of which may be the same", "hops": [{"hop": "Cl moves to another place", "its_move_Å": 2.32, "its_metals": {"kept": "none", "lost": "GaZn", "gained": "Zn2"}, "saddles_on_the_way": 1, "film's_change": {"furthest_move": "Cl by 2.32 Å", "move_over_0.5_Å": "1 Cl and 5 O", "bonds_broken": "1 In–O and 1 Zn–O", "bonds_made": "1 In–O, 3 Ga–O and 2 Zn–O"}, "saddle": {"its_unstable_mode_moves_most": "Cl", "its_anions": [{"atom": "Cl", "its_metals_(and_how_many_O_each_has)": "Zn at 2.37 Å (3 O)", "Bader_charge_e": -0.69}], "atoms_within_3.5_Å_of_the_moving_Cl_xyz": "Cl 0.00 0.00 0.00; Zn -1.03 0.34 -2.11; O 2.77 -0.05 -0.26; O -2.65 0.16 -0.98; Ga -0.37 -2.54 -1.50; O 0.53 2.46 1.61; O -1.72 -0.64 2.38; O 0.00 -1.23 -2.78; Zn 2.58 -0.35 1.62; In -2.79 -1.27 0.64; O -1.43 -2.84 0.03; Zn -0.08 -1.52 2.85; Ga -0.85 3.22 0.65; O 1.39 -2.91 -1.11", "imaginary_wavenumber_cm⁻¹": 39}, "end": {"it_is": "a chloride ion", "its_anions": [{"atom": "Cl", "its_metals_(and_how_many_O_each_has)": "Zn at 2.35 Å (3 O), Zn at 2.51 Å (4 O)", "Bader_charge_e": -0.68}]}, "end_over_the_start_eV": {"r²SCAN": 0.29, "HSE06": 0.32, "DD-PBE0": 0.33, "HISS": 0.47, "HSE06, relaxed": 0.34}, "barrier_eV": {"r²SCAN": 0.5, "HSE06": 0.54, "DD-PBE0": 0.55, "HISS": 0.65, "HSE06, relaxed": 0.54}, "barrier's_range_across_methods": {"eV": 0.14, "percent_of_their_mean": 26}, "zero-point_change_eV": -0.03, "rates": {"100 °C": {"prefactor_THz": 4.7, "log10_of_the_rate_per_second": {"r²SCAN": 5.9, "HSE06": 5.4, "DD-PBE0": 5.2, "HISS": 3.9, "HSE06, relaxed": 5.3}, "range_in_decades": 1.9}, "250 °C": {"prefactor_THz": 4.2, "log10_of_the_rate_per_second": {"r²SCAN": 7.8, "HSE06": 7.5, "DD-PBE0": 7.3, "HISS": 6.4, "HSE06, relaxed": 7.4}, "range_in_decades": 1.4}, "400 °C": {"prefactor_THz": 4.0, "log10_of_the_rate_per_second": {"r²SCAN": 8.8, "HSE06": 8.6, "DD-PBE0": 8.5, "HISS": 7.8, "HSE06, relaxed": 8.5}, "range_in_decades": 1.1}}}, {"hop": "Cl moves to another place", "its_move_Å": 2.9, "its_metals": {"kept": "Zn", "lost": "Ga", "gained": "InZn"}, "saddles_on_the_way": 2, "film's_change": {"furthest_move": "Cl by 2.90 Å", "move_over_0.5_Å": "1 Cl, 7 O, 1 Zn, 2 Ga and 1 In", "bonds_broken": "1 In–O, 1 Ga–O and 1 Zn–O", "bonds_made": "1 In–O, 2 Ga–O and 1 Zn–O"}, "saddle": {"its_unstable_mode_moves_most": "O", "its_anions": [{"atom": "Cl", "its_metals_(and_how_many_O_each_has)": "Zn at 2.33 Å (3 O), Zn at 2.60 Å (4 O), Ga at 2.60 Å (4 O)", "Bader_charge_e": -0.67}], "moving_O's_metals": "Ga at 1.85 Å (4 O), Zn at 1.98 Å (4 O), In at 2.10 Å (5 O)", "atoms_within_3.5_Å_of_the_moving_O_xyz": "O 0.00 0.00 0.00; Ga 0.25 -0.79 1.66; Zn -1.52 1.26 -0.03; In 0.66 -1.53 -1.27; O 1.42 -2.01 0.73; O -0.68 1.83 -1.74; Ga 0.98 2.24 -1.10; Cl -2.34 -0.51 1.69; O 0.91 0.58 2.73; O -1.32 2.37 1.54; O -0.39 -1.13 -3.02; O 3.15 0.63 1.25", "imaginary_wavenumber_cm⁻¹": 67}, "end": {"it_is": "a chloride ion", "its_anions": [{"atom": "Cl", "its_metals_(and_how_many_O_each_has)": "Zn at 2.36 Å (4 O), Zn at 2.43 Å (4 O), In at 2.90 Å (5 O)", "Bader_charge_e": -0.69}]}, "end_over_the_start_eV": {"r²SCAN": 0.06, "HSE06": 0.11, "DD-PBE0": 0.1, "HISS": 0.19, "HSE06, relaxed": 0.11}, "barrier_eV": {"r²SCAN": 0.51, "HSE06": 0.5, "DD-PBE0": 0.49, "HISS": 0.48, "HSE06, relaxed": 0.51}, "barrier's_range_across_methods": {"eV": 0.03, "percent_of_their_mean": 6}, "zero-point_change_eV": 0.01, "rates": {"100 °C": {"prefactor_THz": 0.71, "log10_of_the_rate_per_second": {"r²SCAN": 5.0, "HSE06": 5.1, "DD-PBE0": 5.2, "HISS": 5.4, "HSE06, relaxed": 5.0}, "range_in_decades": 0.4}, "250 °C": {"prefactor_THz": 0.74, "log10_of_the_rate_per_second": {"r²SCAN": 7.0, "HSE06": 7.1, "DD-PBE0": 7.2, "HISS": 7.2, "HSE06, relaxed": 6.9}, "range_in_decades": 0.3}, "400 °C": {"prefactor_THz": 0.75, "log10_of_the_rate_per_second": {"r²SCAN": 8.1, "HSE06": 8.1, "DD-PBE0": 8.2, "HISS": 8.3, "HSE06, relaxed": 8.1}, "range_in_decades": 0.2}}}], "barriers_of_the_other_hops_that_were_found,_in_r²SCAN_at_the_lower_cutoff_eV": [2.42], "notes": ["r²SCAN's search also met a minimum 0.52 eV under the start, with the defect 4.4 Å away and 9 of the atoms moved by over 0.5 Å."]}], "note_on_the_runs": "A run of rough relaxations has up to four, with the time of all and the steps of the longest.", "run_times": ["rough r²SCAN relaxations of a search, in our DFT code, 6 runs (169 atoms): 492 to 1,122 s each on 4 vCPUs (AMD EPYC, Intel Xeon).", "rough r²SCAN bands, with their saddles and descents, in our DFT code, 16 runs (169 atoms): 347 to 7,812 s each on 4 vCPUs (AMD EPYC, Intel Xeon).", "r²SCAN saddle search and single point, in our DFT code, 2 runs (169 atoms): 227 to 556 s each on 8 vCPUs (AMD EPYC, Intel Xeon).", "single points in HSE06, DD-PBE0, HISS, with the search for lower states, in our DFT code, 4 runs (169 atoms): 39 to 75 s each on one H100.", "HSE06 saddle search and single point, in our DFT code, 2 runs (169 atoms): 36 to 38 s each on one H100.", "r²SCAN relaxation and single point, in our DFT code, 2 runs (169 atoms): 196 to 206 s each on 8 vCPUs (AMD EPYC).", "HSE06 relaxation and single point, in our DFT code, 2 runs (169 atoms): 24 to 33 s each on one H100.", "the whole cell's rough r²SCAN force constants, by finite differences, in our DFT code, 3 runs (169 atoms): 191 to 261 s each on one H100."]}